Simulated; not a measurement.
{"formula": "LuTc4Ge2", "space_group": "Cmmm", "property": "Bader charges", "method": {"name": "r²SCAN, with Bader's analysis of the density", "program": "our DFT code", "known_error": "In our tests on over 100 crystals, our DFT code's and VASP's mean charges of an element differed by 0.01 e in the median, and by about 0.3 e at most, in perchlorates, where our DFT code's match a calculation with all the electrons."}, "notes": ["A Bader charge is not an oxidation state: in a salt it's usually smaller, and in an alloy it also counts how the atoms share the space.", "Our own script averages the atoms' charges, and gives any maximum of the density on a bond between two like atoms of a non-metal or metalloid to those atoms.", "Electrons between the atoms, as in an electride, count as an atom's unless the density has a maximum there."], "structure": {"cell": {"a": 4.1, "b": 14.083, "c": 4.065}, "sites": [["Lu", "2a", 0, 0, 0], ["Tc", "4i", 0, 0.3019, 0], ["Tc", "4j", 0, 0.1935, 0.5], ["Ge", "4j", 0, 0.4135, 0.5]], "relaxed_in": "r²SCAN", "starting_structure": "a guess, made by putting other elements into another crystal's structure, and relaxing or resizing it with learned potentials"}, "values": {"mean_charges_e": {"Lu": 1.73, "Tc": -0.06, "Ge": -0.74}, "mean_basin_volumes_Å3": {"Lu": 15.6, "Tc": 15.8, "Ge": 19.3}}, "ground_state": {"method": "r²SCAN", "program": "our DFT code", "energy_above_hull_meV_per_atom": 0, "magnetic_order": "none"}, "run_times": {"this_property": ["Our DFT code, r²SCAN single point with Bader charges (7 atoms, 768 k-points): 62 s on 4 vCPUs (Intel Xeon)."]}}